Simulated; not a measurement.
{"material": "P4₂/mnm TaO₂(100) on R-3m RbHoS₂(10-14)", "family": "metals on semiconductors and insulators", "design": {"substrate": "RbHoS2", "film": "TaO2", "fit": 1}, "method": "One abrupt interface between two stoichiometric slabs in vacuum, at 0 K, with the film strained to the substrate. Indices are on the axes of each space group's standard setting. Each crystal was relaxed beforehand in r²SCAN+rVV10 in VASP. The learned potential PET-MAD ranked its faces and endings, and with D3 chose the arrangement, and but for magnetic metals and some other magnets set the film's thinning and inner displacements and each slab's far face, which DFT holds as they are. r²SCAN+rVV10 in our DFT code (PAW, 480 eV, dipole correction) relaxed up to 6 Å on each side of the interface, and the same atoms of each slab alone, for up to three pairs of endings. The values are those of the pair with the highest work of separation less the cost of its two cuts, which is the potential's less what the bare slabs gain in DFT. Band edges are those of the unstrained bulk crystals in HSE06, plus any spin–orbit shift from r²SCAN in VASP, lined up by the atoms' potentials in each slab's middle, and followed to the interface along any field there.", "check_against_measurements": {"summary": "The barriers were compared with published measurements on 249 pairs, whatever face was measured and with a pair's two barriers related by its measured gap, and were 0.45 eV off for electrons and 0.53 for holes (root mean square), with the largest misses on wide gaps. Their differences between two substrates under one metal beat predicting none, though for electrons only narrowly without the gaps of over 5 eV, but those between two metals on one substrate didn't: they were 0.44 eV off against 0.38, though 70% of those measured at 0.2 eV or more had the right sign. The works were compared with those of 62 pairs, mostly from liquid drops on ceramics or glass and then raised by 28% (the median by which the solid metals' calculated surface energies exceed their liquids' measured surface tensions), and were 0.76 J/m² too high on average, most of all on nitrides, SiC and diamond, and their differences were worse than predicting none (1.04 against 0.54 J/m²). The dipole is unchecked. Where two metals' barriers were calculated to differ by 0.65 eV or more, the measured difference was typically a third of that, so a ranking of metals is the calculation's, and may not hold in real contacts. The 25 electron barriers that were calculated at 0.6 eV or less, with 1.5 eV or more for holes, were 0.5 eV too low on average. About a fifth of the library was added after this comparison: most of its magnets, ordered alloys and semimetals, every crystal of over 24 atoms, and those with Pr, Nd or a noble gas. Eleven electron barriers with those metals, seven of them Cr's, were then 0.77 eV off, or 0.43 without Cr on BN, which was 2.2 eV too low. Three more were stopped unfinished.", "properties": {"electron barrier": {"bar": "missed, with an error in a change of substrate of 0.63 eV, against a bar of 0.40 and 1.31 for predicting no change", "least_change_taken_as_resolved": "0.65 eV"}, "hole barrier": {"bar": "missed, with an error in a change of substrate of 0.80 eV, against a bar of 0.40 and 1.71 for predicting no change", "least_change_taken_as_resolved": "0.8 eV"}}, "failed": {"a barrier's change between two metals on one substrate": "an error of 0.44 eV, against a bar of 0.40 and 0.38 for predicting no change", "work of separation": "an error in a change of 1.04 J/m², against a bar of 0.45 and 0.54 for predicting no change"}}, "known_limit": "Against measurements of liquid metals on crystals with a gap, this method's works of separation did worse than predicting no change. They are those of ideal, clean faces, and can be many times the measured ones, above all on diamond, SiC and nitrides. Where our DFT code holds a lanthanide's 4f shell in the core, it uses pslibrary's PAW files with an added f projector. That projector was set by agreement with VASP, so a repeat in VASP isn't wholly independent.", "warnings": ["The 4f electrons of Ho are held in the core, as for a trivalent atom, by pslibrary's PAW files with an added f projector that was set by agreement with VASP.", "Nothing tests how far the two crystals would react in time, or whether this interface could be grown. Other faces, endings or oxygen contents can give very different values."], "caution": "Some of these results are doubtful; see the notes after them.", "substrate": {"formula": "RbHoS2", "space_group": "R-3m", "lattice_lengths_A": [4.022, 4.022, 22.815], "face": "(10-14)", "cells_in_the_ending": 1, "outer_planes_before_relaxing": "RbHoS, S at 0.5 Å, RbHoS at 3.1 Å", "on_the_relaxed_bare_face": "each element's outermost atom lies at a depth of 0.0 Å for Rb, 0.1 Å for S and 0.5 Å for Ho", "hse06_gap_eV": 3.16, "r2scan_rvv10_gap_without_spin_orbit_coupling_eV": 2.62, "spin_orbit_coupling_included": true, "bare_ionisation_energy_eV": 5.15, "bare_electron_affinity_eV": 1.99}, "film": {"formula": "TaO2", "space_group": "P4_2/mnm", "lattice_lengths_A": [4.948, 4.948, 2.853], "face": "(100)", "cells_in_the_ending": 1, "outer_planes_before_relaxing": "O, Ta at 1.1 Å, O at 2.1 Å, O at 2.5 Å", "on_the_relaxed_bare_face": "each element's outermost atom lies at a depth of 0.0 Å for O and 1.4 Å for Ta", "note": "The lattice lengths are the unstrained crystal's, and the bare levels the strained film's.", "bare_work_function_eV": 5.0}, "fit": "8 cells of TaO₂(100) on 3 of RbHoS₂(10-14), with [010] along [3-2-1-1], in 107.5 Å² and 204 atoms; the film is strained by −1.2% and −3.7% in the plane and +2.7% along its normal", "values": {"electron_barrier_eV": 1.1, "hole_barrier_eV": 2.05, "work_of_separation_J_per_m2": 0.79, "shortest_distance_across_A": 2.25, "interface_dipole_eV": 1.91}, "standard_errors": {}, "definitions": {"electron_barrier_eV": "The substrate's conduction edge less the Fermi level.", "hole_barrier_eV": "The Fermi level less the substrate's valence edge.", "work_of_separation_J_per_m2": "The energy to part the interface into two relaxed slabs, with the film still strained.", "shortest_distance_across_A": "The shortest distance between an atom of the substrate and one of the film.", "interface_dipole_eV": "How far joining raises the film's levels against the substrate's, from where a common vacuum level puts them."}, "search": ["the learned potential PET-MAD, with D3's dispersion, relaxed 32 placings, and has a work of separation of 0.72 J/m² for this one", "RbHoS₂ ends, before relaxing and in one cell of its face, in RbHoS, S at 0.5 Å, RbHoS at 3.1 Å", "TaO₂ ends, before relaxing and in one cell of its face, in O, Ta at 1.1 Å, O at 2.1 Å, O at 2.5 Å", "the potential has no spin, and was given Y in place of Ho"], "other_endings": [], "bonding": "shortest distance across 2.25 Å (O–Ho, the film's atom first); contacts within 1.17 times their covalent radii and 0.7 Å of both atoms' shortest: O–Ho 3.7 per nm² at 2.25–2.42 Å, Ta–S 2.8 per nm² at 2.34–2.77 Å, O–Rb 5.6 per nm² at 2.71–3.19 Å", "structure": {"cell_A": [[4.022, 8.911, 0.0], [-8.045, 8.911, 0.0], [0.0, 0.0, 46.08]], "symbols": "S Rb Ho S S Rb Ho S S Rb Ho S S Rb Ho S S Rb Ho S S Rb Ho S S Rb Ho S S Rb Ho S S Rb Ho S S Rb Ho S S Rb Ho S S Rb Ho S S Rb Ho S S Rb Ho S S Rb Ho S S Rb Ho S S Rb Ho S S Rb Ho S S Rb Ho S S Rb Ho S S Rb Ho S O Ta O O Ta O O Ta O O Ta O O Ta O O Ta O O Ta O O Ta O O Ta O O Ta O O Ta O O Ta O O Ta O O Ta O O Ta O O Ta O O Ta O O Ta O O Ta O O Ta O O Ta O O Ta O O Ta O O Ta O O Ta O O Ta O O Ta O O Ta O O Ta O O Ta O O Ta O O Ta O O Ta O O Ta O O Ta O O Ta O O Ta O O Ta O O Ta O O Ta O", "substrate_atoms": 84, "positions_from_the_learned_potential_A": [[-2.01, 9.48, 6.59], [-4.02, 6.81, 6.55], [-0.0, 11.21, 7.03], [-2.01, 13.12, 7.02], [0.0, 11.3, 9.67], [-6.03, 8.68, 9.77], [-2.01, 13.21, 9.78], [-4.02, 6.14, 9.99], [-2.01, 13.16, 12.57], [-0.0, 10.56, 12.79], [-4.02, 6.1, 12.79], [-6.03, 7.96, 13.02], [-4.02, 6.06, 15.54], [-2.01, 12.37, 15.77], [-6.03, 7.92, 15.77], [-0.0, 9.77, 15.99], [-6.03, 7.88, 18.51], [-4.02, 5.28, 18.74], [0.0, 9.74, 18.74], [-2.01, 11.59, 18.97], [-0.01, 9.66, 21.49], [-6.02, 7.1, 21.63], [-2.02, 11.56, 21.69], [-3.98, 4.51, 21.94], [-1.98, 11.46, 24.42], [-3.94, 8.88, 24.73], [-0.1, 13.32, 24.67], [-1.92, 15.25, 24.66], [-6.03, 9.48, 6.59], [-4.02, 15.73, 6.55], [-4.02, 11.21, 7.03], [-6.03, 13.12, 7.02], [-4.02, 11.3, 9.67], [2.01, 8.68, 9.77], [-6.03, 13.21, 9.78], [-4.02, 15.05, 9.99], [-6.03, 13.16, 12.57], [-4.02, 10.56, 12.79], [-4.02, 15.01, 12.79], [2.01, 7.96, 13.02], [-4.02, 14.98, 15.54], [-6.03, 12.37, 15.77], [2.01, 7.92, 15.77], [-4.02, 9.77, 15.99], [2.01, 7.88, 18.51], [-4.02, 14.19, 18.74], [-4.02, 9.74, 18.74], [-6.03, 11.59, 18.97], [-4.0, 9.68, 21.49], [2.0, 7.1, 21.73], [-6.05, 11.55, 21.76], [-4.05, 13.45, 21.99], [-5.87, 11.36, 24.39], [-4.04, 17.68, 25.06], [-3.88, 13.26, 24.74], [1.89, 5.34, 26.27], [2.01, 9.48, 6.59], [0.01, 6.81, 6.55], [-0.0, 2.3, 7.03], [-2.01, 4.21, 7.02], [0.0, 2.39, 9.67], [-2.01, 8.68, 9.77], [-2.01, 4.3, 9.78], [-0.0, 6.14, 9.99], [-2.01, 4.25, 12.57], [-0.0, 1.65, 12.79], [-0.0, 6.1, 12.79], [-2.01, 7.96, 13.02], [-0.0, 6.06, 15.54], [-2.01, 3.46, 15.77], [-2.01, 7.92, 15.77], [-0.0, 0.86, 15.99], [-2.01, 7.88, 18.51], [-0.0, 5.28, 18.74], [-0.0, 0.82, 18.74], [-2.01, 2.68, 18.97], [-0.01, 0.75, 21.52], [-2.01, 7.09, 21.74], [-1.98, 2.62, 21.75], [-0.02, 4.49, 22.37], [1.83, 11.28, 24.43], [-0.12, 8.91, 24.66], [-0.04, 3.69, 25.22], [-1.84, 6.13, 25.68], [-5.12, 9.22, 39.53], [-6.2, 10.19, 38.24], [-2.38, 15.31, 37.58], [-6.72, 9.03, 36.84], [-5.96, 7.36, 35.83], [-3.69, 15.72, 34.87], [-5.43, 8.52, 34.35], [-6.22, 10.13, 33.31], [-2.45, 15.11, 32.34], [-6.72, 8.97, 31.78], [-6.02, 7.29, 30.79], [-3.68, 15.61, 29.83], [-5.49, 8.4, 29.14], [-6.32, 10.1, 28.38], [-3.14, 13.58, 26.86], [-3.11, 13.68, 39.53], [-4.19, 14.64, 38.24], [-4.4, 10.85, 37.58], [-4.71, 13.49, 36.84], [-3.95, 11.81, 35.83], [-5.7, 11.27, 34.87], [-3.42, 12.97, 34.35], [-4.21, 14.58, 33.31], [-4.49, 10.63, 32.32], [-4.74, 13.47, 31.82], [-4.02, 11.86, 30.84], [-5.7, 11.31, 29.7], [-3.44, 12.88, 29.26], [-4.24, 14.58, 28.2], [-4.78, 9.91, 27.16], [-0.59, 12.56, 39.53], [-1.67, 13.53, 38.24], [-1.88, 9.74, 37.58], [-2.2, 12.37, 36.84], [-1.44, 10.7, 35.83], [-3.19, 10.15, 34.87], [-0.91, 11.86, 34.35], [-1.7, 13.47, 33.31], [-1.98, 9.57, 32.35], [-2.26, 12.31, 31.78], [-1.37, 10.6, 30.79], [-3.21, 10.21, 29.85], [-0.99, 11.78, 29.15], [-1.79, 13.41, 28.28], [-2.3, 8.92, 27.17], [-2.6, 8.11, 39.53], [-3.68, 9.07, 38.24], [-3.89, 5.28, 37.58], [-4.21, 7.92, 36.84], [-3.45, 6.24, 35.83], [-1.17, 14.61, 34.87], [-2.92, 7.4, 34.35], [-3.71, 9.01, 33.31], [-3.99, 5.06, 32.26], [-4.2, 7.86, 31.71], [-3.43, 6.21, 30.76], [-5.17, 5.74, 29.63], [-2.96, 7.23, 28.96], [-3.7, 9.04, 28.5], [-0.3, 13.14, 26.95], [-2.1, 2.54, 39.53], [0.84, 12.42, 38.24], [0.63, 8.63, 37.58], [0.32, 11.26, 36.84], [1.08, 9.59, 35.83], [-0.67, 9.04, 34.87], [1.61, 10.75, 34.35], [0.82, 12.35, 33.31], [0.56, 8.43, 32.35], [0.31, 11.2, 31.77], [0.95, 9.52, 30.78], [-0.73, 9.01, 29.79], [1.52, 10.54, 29.07], [0.84, 12.3, 28.35], [0.31, 7.98, 27.21], [-0.09, 6.99, 39.53], [-1.17, 7.96, 38.24], [-1.38, 4.17, 37.58], [-1.69, 6.8, 36.84], [-0.94, 5.13, 35.83], [-2.68, 4.58, 34.87], [-0.4, 6.29, 34.35], [-1.19, 7.9, 33.31], [-1.47, 3.97, 32.26], [-1.72, 6.83, 31.74], [-1.0, 5.2, 30.78], [-2.68, 4.58, 29.7], [-0.42, 6.19, 28.97], [-1.4, 7.29, 27.64], [-1.58, 3.51, 27.16], [0.41, 1.43, 39.53], [-0.67, 2.39, 38.24], [3.15, 7.51, 37.58], [2.83, 10.15, 36.84], [3.59, 8.47, 35.83], [1.84, 7.93, 34.87], [0.1, 0.72, 34.35], [-0.69, 2.33, 33.31], [3.05, 7.31, 32.36], [2.81, 10.04, 31.72], [3.65, 8.37, 30.83], [1.84, 7.88, 29.88], [0.01, 0.57, 29.19], [-0.7, 2.34, 28.49], [3.26, 7.47, 27.61], [2.42, 5.88, 39.53], [1.34, 6.85, 38.24], [1.14, 3.06, 37.58], [0.82, 5.69, 36.84], [1.58, 4.02, 35.83], [-0.17, 3.47, 34.87], [2.11, 5.18, 34.35], [1.32, 6.78, 33.31], [1.04, 2.85, 32.31], [0.75, 5.65, 31.75], [1.63, 4.01, 30.82], [-0.13, 3.57, 29.79], [2.15, 5.22, 29.32], [1.49, 6.85, 28.29], [0.56, 2.03, 26.97]], "relaxed_positions_A": [[-2.01, 9.48, 6.59], [-4.02, 6.81, 6.55], [-0.0, 11.21, 7.03], [-2.01, 13.12, 7.02], [0.0, 11.3, 9.67], [-6.03, 8.68, 9.77], [-2.01, 13.21, 9.78], [-4.02, 6.14, 9.99], [-2.01, 13.16, 12.57], [0.0, 10.56, 12.79], [-4.02, 6.1, 12.79], [-6.03, 7.96, 13.02], [-4.02, 6.06, 15.54], [-2.01, 12.37, 15.77], [-6.03, 7.92, 15.77], [0.0, 9.77, 15.99], [-6.03, 7.88, 18.51], [-4.02, 5.28, 18.74], [0.0, 9.74, 18.74], [-2.01, 11.59, 18.97], [-0.03, 9.67, 21.46], [-6.03, 7.1, 21.61], [-2.03, 11.55, 21.67], [-3.99, 4.47, 21.92], [-2.02, 11.48, 24.42], [-3.96, 8.89, 24.68], [-0.13, 13.32, 24.66], [-1.94, 15.24, 24.62], [-6.03, 9.48, 6.59], [-4.02, 15.73, 6.55], [-4.02, 11.21, 7.03], [-6.03, 13.12, 7.02], [-4.02, 11.3, 9.67], [2.01, 8.68, 9.77], [-6.03, 13.21, 9.78], [-4.02, 15.05, 9.99], [-6.03, 13.16, 12.57], [-4.02, 10.56, 12.79], [-4.02, 15.01, 12.79], [2.01, 7.96, 13.02], [-4.02, 14.98, 15.54], [-6.03, 12.37, 15.77], [2.01, 7.92, 15.77], [-4.02, 9.77, 15.99], [2.01, 7.88, 18.51], [-4.02, 14.19, 18.74], [-4.02, 9.74, 18.74], [-6.03, 11.59, 18.97], [-4.0, 9.69, 21.46], [1.98, 7.08, 21.73], [-6.06, 11.53, 21.74], [-4.06, 13.43, 21.96], [-5.88, 11.32, 24.35], [-4.12, 17.62, 24.98], [-3.94, 13.26, 24.7], [1.88, 5.31, 26.15], [2.01, 9.48, 6.59], [0.01, 6.81, 6.55], [-0.0, 2.3, 7.03], [-2.01, 4.21, 7.02], [0.0, 2.39, 9.67], [-2.01, 8.68, 9.77], [-2.01, 4.3, 9.78], [-0.0, 6.14, 9.99], [-2.01, 4.25, 12.57], [0.0, 1.65, 12.79], [0.0, 6.1, 12.79], [-2.01, 7.96, 13.02], [0.0, 6.06, 15.54], [-2.01, 3.46, 15.77], [-2.01, 7.92, 15.77], [0.0, 0.86, 15.99], [-2.01, 7.88, 18.51], [0.0, 5.28, 18.74], [0.0, 0.82, 18.74], [-2.01, 2.68, 18.97], [-0.02, 0.74, 21.49], [-2.03, 7.06, 21.76], [-2.0, 2.61, 21.74], [-0.03, 4.43, 22.31], [1.79, 11.27, 24.42], [-0.18, 8.94, 24.6], [-0.05, 3.66, 25.19], [-1.85, 6.07, 25.35], [-5.09, 9.22, 39.44], [-6.17, 10.19, 38.16], [-2.36, 15.31, 37.49], [-6.69, 9.03, 36.75], [-5.94, 7.36, 35.74], [-3.66, 15.72, 34.78], [-5.4, 8.52, 34.26], [-6.19, 10.12, 33.22], [-2.43, 15.09, 32.21], [-6.66, 8.99, 31.66], [-5.96, 7.31, 30.7], [-3.59, 15.65, 29.65], [-5.43, 8.47, 28.99], [-6.29, 10.15, 28.22], [-3.1, 13.65, 26.75], [-3.08, 13.68, 39.44], [-4.16, 14.64, 38.16], [-4.37, 10.85, 37.49], [-4.68, 13.49, 36.75], [-3.92, 11.81, 35.74], [-5.67, 11.27, 34.78], [-3.39, 12.97, 34.26], [-4.18, 14.58, 33.22], [-4.47, 10.63, 32.22], [-4.66, 13.47, 31.69], [-3.98, 11.83, 30.75], [-5.7, 11.34, 29.57], [-3.45, 12.86, 29.14], [-4.24, 14.59, 28.12], [-4.6, 10.03, 27.23], [-0.56, 12.56, 39.44], [-1.64, 13.53, 38.16], [-1.85, 9.74, 37.49], [-2.17, 12.37, 36.75], [-1.41, 10.7, 35.74], [-3.16, 10.15, 34.78], [-0.88, 11.86, 34.26], [-1.67, 13.47, 33.22], [-1.94, 9.57, 32.27], [-2.22, 12.31, 31.68], [-1.33, 10.61, 30.73], [-3.14, 10.16, 29.75], [-0.96, 11.81, 29.04], [-1.81, 13.41, 28.21], [-2.26, 8.8, 27.02], [-2.58, 8.11, 39.44], [-3.65, 9.07, 38.16], [-3.86, 5.28, 37.49], [-4.18, 7.92, 36.75], [-3.42, 6.24, 35.74], [-1.15, 14.61, 34.78], [-2.89, 7.4, 34.26], [-3.68, 9.01, 33.22], [-3.97, 5.03, 32.16], [-4.17, 7.87, 31.66], [-3.4, 6.2, 30.67], [-5.16, 5.75, 29.48], [-2.92, 7.08, 28.76], [-3.57, 8.94, 28.44], [-0.26, 13.16, 26.93], [-2.07, 2.54, 39.44], [0.87, 12.41, 38.16], [0.66, 8.62, 37.49], [0.35, 11.26, 36.75], [1.1, 9.58, 35.74], [-0.64, 9.04, 34.78], [1.64, 10.74, 34.26], [0.85, 12.35, 33.22], [0.59, 8.42, 32.26], [0.38, 11.21, 31.66], [0.98, 9.52, 30.7], [-0.69, 9.05, 29.69], [1.61, 10.48, 28.96], [0.91, 12.23, 28.25], [0.26, 7.88, 27.05], [-0.06, 6.99, 39.44], [-1.14, 7.96, 38.16], [-1.35, 4.17, 37.49], [-1.67, 6.8, 36.75], [-0.91, 5.13, 35.74], [-2.65, 4.58, 34.78], [-0.38, 6.29, 34.26], [-1.16, 7.9, 33.22], [-1.46, 3.97, 32.18], [-1.72, 6.84, 31.64], [-1.0, 5.21, 30.69], [-2.69, 4.5, 29.6], [-0.47, 6.13, 28.82], [-1.44, 7.11, 27.41], [-1.51, 3.6, 27.09], [0.44, 1.42, 39.44], [-0.64, 2.39, 38.16], [3.18, 7.51, 37.49], [2.86, 10.15, 36.75], [3.62, 8.47, 35.74], [1.87, 7.92, 34.78], [0.13, 0.72, 34.26], [-0.66, 2.33, 33.22], [3.09, 7.3, 32.25], [2.86, 10.05, 31.64], [3.68, 8.37, 30.73], [1.87, 7.87, 29.78], [0.13, 0.59, 29.12], [-0.65, 2.38, 28.43], [3.2, 7.48, 27.49], [2.45, 5.88, 39.44], [1.37, 6.85, 38.16], [1.16, 3.05, 37.49], [0.85, 5.69, 36.75], [1.61, 4.01, 35.74], [-0.14, 3.47, 34.78], [2.14, 5.18, 34.26], [1.35, 6.78, 33.22], [1.07, 2.87, 32.22], [0.78, 5.67, 31.65], [1.67, 4.02, 30.75], [-0.08, 3.57, 29.73], [2.14, 5.23, 29.2], [1.47, 6.88, 28.19], [0.55, 1.99, 26.84]], "largest_force_eV_per_A": 0.068}, "notes_on_the_results": {"warnings": ["The joined cell has rearranged, moving an atom of S in RbHoS₂ by 1.6 Å and an atom of O in TaO₂ by 1.5 Å, and another search could end elsewhere.", "Alone, the slab of TaO₂ has rearranged, moving an atom of O by 1.3 Å. Its bare levels are that slab's, and the work is measured against it."]}, "run_times": ["structure search with the learned potential PET-MAD and D3 (204 atoms): 648 s on 16 vCPUs (AMD EPYC).", "r²SCAN+rVV10 potentials and edges of a bulk crystal in our DFT code (4 atoms): 5 s on 16 vCPUs (AMD EPYC).", "HSE06 band edges of a bulk crystal in our DFT code (4 atoms): 28 s on 16 vCPUs (Intel Xeon).", "r²SCAN+rVV10 relaxation of a slab in our DFT code, 3 runs (84 to 204 atoms): 149 to 1,844 s each on 16 vCPUs (AMD EPYC, Intel Xeon).", "r²SCAN+rVV10 single point of a slab in our DFT code (204 atoms): 291 s on 60 vCPUs (AMD EPYC).", "r²SCAN+rVV10 single point of a slab in our DFT code, 2 runs (84 to 120 atoms): 134 to 260 s each on 16 vCPUs (AMD EPYC, Intel Xeon)."]}